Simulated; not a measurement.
{"material": "Cmcm ZrSi₂(010) on F-43m SiGe(110)", "family": "metals on semiconductors and insulators", "design": {"substrate": "SiGe", "film": "ZrSi2", "fit": 1}, "method": "One abrupt interface between two stoichiometric slabs in vacuum, at 0 K, with the film strained to the substrate. Indices are on the axes of each space group's standard setting. Each crystal was relaxed beforehand in r²SCAN+rVV10 in VASP. The learned potential PET-MAD ranked its faces and endings, and with D3 chose the arrangement, and but for magnetic metals and some other magnets set the film's thinning and inner displacements and each slab's far face, which DFT holds as they are. r²SCAN+rVV10 in our DFT code (PAW, 480 eV, dipole correction) relaxed up to 6 Å on each side of the interface, and the same atoms of each slab alone, for up to three pairs of endings. The values are those of the pair with the highest work of separation less the cost of its two cuts, which is the potential's less what the bare slabs gain in DFT. That pair's bare film is then compared, by its shape, with a table, made once beforehand, of the substrates that this library's calculations relaxed for the same cut of its face. Here the most like of them lies clearly above the lowest in a cell that tiles this one, of those with no more paired anions. So the film is also started from that lowest slab, strained to fit, and relaxed and run in the same way as the search's. It ends 0.34 J/m² lower, so the work of separation, the film's bare levels and the dipole are that film's. Band edges are those of the unstrained bulk crystals in HSE06, plus any spin–orbit shift, lined up by the atoms' potentials in each slab's middle, and followed to the interface along any field there. The spin–orbit shifts of SiGe are from r²SCAN in VASP. A bare slab's levels follow its field only until a band edge reaches the Fermi level, but the dipole follows it all the way, as the joined cell's levels do.", "check_against_measurements": {"summary": "The barriers were compared with published measurements on 249 pairs, whatever face was measured and with a pair's two barriers related by its measured gap, and were 0.45 eV off for electrons and 0.53 for holes (root mean square), with the largest misses on wide gaps. Their differences between two substrates under one metal beat predicting none, though for electrons only narrowly without the gaps of over 5 eV, but those between two metals on one substrate didn't: they were 0.44 eV off against 0.38, though 70% of those measured at 0.2 eV or more had the right sign. The works were compared with those of 62 pairs, mostly from liquid drops on ceramics or glass and then raised by 28% (the median by which the solid metals' calculated surface energies exceed their liquids' measured surface tensions), and were 0.76 J/m² too high on average, most of all on nitrides, SiC and diamond, and their differences were worse than predicting none (1.04 against 0.54 J/m²). The dipole is unchecked. Where two metals' barriers were calculated to differ by 0.65 eV or more, the measured difference was typically a third of that, so a ranking of metals is the calculation's, and may not hold in real contacts. The 25 electron barriers that were calculated at 0.6 eV or less, with 1.5 eV or more for holes, were 0.5 eV too low on average. About a fifth of the library was added after this comparison: most of its magnets, ordered alloys and semimetals, every crystal of over 24 atoms, and those with Pr, Nd or a noble gas. Eleven electron barriers with those metals, seven of them Cr's, were then 0.77 eV off, or 0.43 without Cr on BN, which was 2.2 eV too low. Three more were stopped unfinished.", "properties": {"electron barrier": {"bar": "missed, with an error in a change of substrate of 0.63 eV, against a bar of 0.40 and 1.31 for predicting no change", "least_change_taken_as_resolved": "0.65 eV"}, "hole barrier": {"bar": "missed, with an error in a change of substrate of 0.80 eV, against a bar of 0.40 and 1.71 for predicting no change", "least_change_taken_as_resolved": "0.8 eV"}}, "failed": {"a barrier's change between two metals on one substrate": "an error of 0.44 eV, against a bar of 0.40 and 0.38 for predicting no change", "work of separation": "an error in a change of 1.04 J/m², against a bar of 0.45 and 0.54 for predicting no change"}}, "known_limit": "Against measurements of liquid metals on crystals with a gap, this method's works of separation did worse than predicting no change. They are those of ideal, clean faces, and can be many times the measured ones, above all on diamond, SiC and nitrides. Our DFT code often warns that a k-mesh, which is shifted off Γ, lacks the crystal's symmetry. For 107 bulk crystals with that warning, the HSE06 gaps were within 0.1 eV of VASP's. Its effect on the slabs is untested.", "warnings": ["Nothing tests how far the two crystals would react in time, or whether this interface could be grown. Other faces, endings or oxygen contents can give very different values."], "caution": "Some of these results are doubtful; see the notes after them.", "substrate": {"formula": "SiGe", "space_group": "F-43m", "lattice_lengths_A": [5.53, 5.53, 5.53], "face": "(110)", "cells_in_the_ending": 1, "outer_planes_before_relaxing": "SiGe, SiGe at 2.0 Å", "on_the_relaxed_bare_face": "each element's outermost atom lies at a depth of 0.0 Å for Ge and 0.8 Å for Si", "hse06_gap_eV": 1.01, "r2scan_rvv10_gap_without_spin_orbit_coupling_eV": 0.72, "spin_orbit_coupling_included": true, "bare_ionisation_energy_eV": 5.12, "bare_electron_affinity_eV": 4.11}, "film": {"formula": "ZrSi2", "space_group": "Cmcm", "lattice_lengths_A": [3.682, 14.811, 3.664], "face": "(010)", "cells_in_the_ending": 1, "outer_planes_before_relaxing": "Zr, Si at 0.8 Å, Si at 2.3 Å", "on_the_relaxed_bare_face": "each element's outermost atom lies at a depth of 0.0 Å for Si and 0.7 Å for Zr", "note": "The lattice lengths are the unstrained crystal's, and the bare levels the strained film's.", "bare_work_function_eV": 4.52}, "fit": "10 cells of ZrSi₂(010) on 6 of SiGe(110), with [10-3] along [001], in 129.8 Å² and 276 atoms; the film is strained by +0.8% and −4.6% in the plane and +1.7% along its normal", "values": {"electron_barrier_eV": 0.81, "hole_barrier_eV": 0.2, "work_of_separation_J_per_m2": 2.32, "shortest_distance_across_A": 2.53, "interface_dipole_eV": -0.35}, "standard_errors": {}, "definitions": {"electron_barrier_eV": "The substrate's conduction edge less the Fermi level.", "hole_barrier_eV": "The Fermi level less the substrate's valence edge.", "work_of_separation_J_per_m2": "The energy to part the interface into two relaxed slabs, with the film still strained.", "shortest_distance_across_A": "The shortest distance between an atom of the substrate and one of the film.", "interface_dipole_eV": "How far joining raises the film's levels against the substrate's, from where a common vacuum level puts them."}, "search": ["the learned potential PET-MAD, with D3's dispersion, relaxed 30 placings of 3 pairs of endings, and has a work of separation of 2.61 J/m² for this one, against its own bare slabs", "SiGe ends, before relaxing and in one cell of its face, in SiGe, SiGe at 2.0 Å", "ZrSi₂ ends, before relaxing and in one cell of its face, in Zr, Si at 0.8 Å, Si at 2.3 Å", "the far face of SiGe, away from the interface, is capped with hydrogen, which the count of atoms includes"], "other_endings": ["with ZrSi₂ ending in Si, Zr at 0.8 Å, Si₂ at 2.9 Å, the search's own cells rank 0.36 J/m² behind in the same DFT, and that pair was taken no further", "with ZrSi₂ ending in Si₂, Zr at 2.1 Å, Si at 2.9 Å, the search's own cells rank 0.52 J/m² behind in the same DFT, and that pair was taken no further"], "bonding": "shortest distance across 2.53 Å (Si–Si, the film's atom first); contacts within 1.17 times their covalent radii and 0.7 Å of both atoms' shortest: Si–Si 0.8 per nm² at 2.53 Å, Zr–Si 10.0 per nm² at 2.60–3.12 Å, Zr–Ge 9.2 per nm² at 2.62–3.43 Å", "structure": {"cell_A": [[0.0, 11.061, 0.0], [-11.732, 0.0, 0.0], [0.0, 0.0, 51.2]], "symbols": "Ge Si Ge Si Ge Si Ge Si Ge Si Ge Si Ge Si Ge Si Ge Si Ge Si Ge Si Ge Si H H Ge Si Ge Si Ge Si Ge Si Ge Si Ge Si Ge Si Ge Si Ge Si Ge Si Ge Si Ge Si H H Ge Si Ge Si Ge Si Ge Si Ge Si Ge Si Ge Si Ge Si Ge Si Ge Si Ge Si Ge Si H H Ge Si Ge Si Ge Si Ge Si Ge Si Ge Si Ge Si Ge Si Ge Si Ge Si Ge Si Ge Si H H Ge Si Ge Si Ge Si Ge Si Ge Si Ge Si Ge Si Ge Si Ge Si Ge Si Ge Si Ge Si H H Ge Si Ge Si Ge Si Ge Si Ge Si Ge Si Ge Si Ge Si Ge Si Ge Si Ge Si Ge Si H H Si Si Zr Si Si Zr Si Si Zr Si Si Zr Si Si Zr Si Si Zr Si Si Zr Si Si Zr Si Si Zr Si Si Zr Si Si Zr Si Si Zr Si Si Zr Si Si Zr Si Si Zr Si Si Zr Si Si Zr Si Si Zr Si Si Zr Si Si Zr Si Si Zr Si Si Zr Si Si Zr Si Si Zr Si Si Zr Si Si Zr Si Si Zr Si Si Zr Si Si Zr Si Si Zr Si Si Zr Si Si Zr Si Si Zr Si Si Zr Si Si Zr Si Si Zr Si Si Zr Si Si Zr Si Si Zr Si Si Zr", "substrate_atoms": 156, "positions_from_the_learned_potential_A": [[-5.86, 2.75, 7.92], [-3.9, 1.4, 7.91], [-7.81, 0.0, 9.84], [-5.86, 4.15, 9.84], [-5.86, 2.77, 11.8], [-7.82, 1.38, 11.79], [-7.82, 0.0, 13.75], [-5.87, 4.15, 13.75], [-5.87, 2.77, 15.71], [-7.82, 1.38, 15.71], [-7.82, 5.53, 17.66], [-5.87, 4.15, 17.66], [-5.87, 2.77, 19.62], [-7.82, 1.38, 19.62], [-7.82, 0.0, 21.57], [-5.87, 4.15, 21.57], [-5.87, 2.77, 23.53], [-7.82, 1.38, 23.53], [-7.83, 11.06, 25.48], [-5.86, 4.11, 25.5], [-5.9, 2.65, 27.4], [-7.86, 1.33, 27.46], [-7.79, 10.94, 29.36], [-6.02, 3.87, 29.41], [-5.86, 3.64, 6.67], [-3.9, 0.52, 6.7], [-5.86, 8.28, 7.92], [-3.9, 6.93, 7.91], [-7.81, 5.53, 9.84], [-5.86, 9.68, 9.84], [-5.86, 8.3, 11.8], [-7.82, 6.91, 11.79], [-7.82, 5.53, 13.75], [-5.87, 9.68, 13.75], [-5.87, 8.3, 15.71], [-7.82, 6.91, 15.71], [-7.82, 11.06, 17.66], [-5.87, 9.68, 17.66], [-5.87, 8.3, 19.62], [-7.82, 6.91, 19.62], [-7.82, 5.53, 21.57], [-5.87, 9.68, 21.57], [-5.87, 8.3, 23.53], [-7.82, 6.91, 23.53], [-7.82, 5.49, 25.45], [-5.85, 9.7, 25.47], [-5.83, 8.19, 27.34], [-7.83, 6.88, 27.38], [-7.74, 5.64, 29.4], [-6.02, 9.3, 29.39], [-5.86, 9.17, 6.67], [-3.9, 6.05, 6.7], [-1.95, 2.75, 7.92], [-11.72, 1.4, 7.91], [-3.9, 0.0, 9.84], [-1.95, 4.15, 9.84], [-1.95, 2.77, 11.8], [-3.91, 1.38, 11.79], [-3.91, 0.0, 13.75], [-1.96, 4.15, 13.75], [-1.96, 2.77, 15.71], [-3.91, 1.38, 15.71], [-3.91, 5.53, 17.66], [-1.96, 4.15, 17.66], [-1.96, 2.77, 19.62], [-3.91, 1.38, 19.62], [-3.91, 0.0, 21.57], [-1.96, 4.15, 21.57], [-1.96, 2.77, 23.53], [-3.91, 1.38, 23.53], [-3.89, 0.03, 25.53], [-1.98, 4.1, 25.55], [-2.0, 2.86, 27.64], [-3.9, 1.33, 27.57], [-3.95, 11.06, 29.65], [-2.08, 3.89, 30.0], [-1.95, 3.64, 6.67], [-11.72, 0.52, 6.7], [-1.95, 8.28, 7.92], [-11.72, 6.93, 7.91], [-3.9, 5.53, 9.84], [-1.95, 9.68, 9.84], [-1.95, 8.3, 11.8], [-3.91, 6.91, 11.79], [-3.91, 5.53, 13.75], [-1.96, 9.68, 13.75], [-1.96, 8.3, 15.71], [-3.91, 6.91, 15.71], [-3.91, 11.06, 17.66], [-1.96, 9.68, 17.66], [-1.96, 8.3, 19.62], [-3.91, 6.91, 19.62], [-3.91, 5.53, 21.57], [-1.96, 9.68, 21.57], [-1.96, 8.3, 23.53], [-3.91, 6.91, 23.53], [-3.9, 5.51, 25.47], [-1.96, 9.69, 25.48], [-1.98, 8.34, 27.45], [-3.87, 6.82, 27.46], [-4.24, 5.47, 29.44], [-1.76, 9.79, 29.38], [-1.95, 9.17, 6.67], [-11.72, 6.05, 6.7], [-9.77, 2.75, 7.92], [-7.81, 1.4, 7.91], [-11.72, 0.0, 9.84], [-9.77, 4.15, 9.84], [-9.77, 2.77, 11.8], [-11.73, 1.38, 11.79], [0.0, 0.0, 13.75], [-9.78, 4.15, 13.75], [-9.78, 2.77, 15.71], [0.0, 1.38, 15.71], [0.0, 5.53, 17.66], [-9.78, 4.15, 17.66], [-9.78, 2.77, 19.62], [0.0, 1.38, 19.62], [0.0, 0.0, 21.57], [-9.78, 4.15, 21.57], [-9.78, 2.77, 23.53], [0.0, 1.38, 23.53], [-0.02, 0.04, 25.5], [-9.78, 4.14, 25.49], [-9.76, 2.82, 27.48], [-0.02, 1.52, 27.42], [-11.61, 0.25, 29.39], [-9.77, 4.25, 29.43], [-9.77, 3.64, 6.67], [-7.81, 0.52, 6.7], [-9.77, 8.28, 7.92], [-7.81, 6.93, 7.91], [-11.72, 5.53, 9.84], [-9.77, 9.68, 9.84], [-9.77, 8.3, 11.8], [-11.73, 6.91, 11.79], [0.0, 5.53, 13.75], [-9.78, 9.68, 13.75], [-9.78, 8.3, 15.71], [0.0, 6.91, 15.71], [0.0, 11.06, 17.66], [-9.78, 9.68, 17.66], [-9.78, 8.3, 19.62], [0.0, 6.91, 19.62], [0.0, 5.53, 21.57], [-9.78, 9.68, 21.57], [-9.78, 8.3, 23.53], [0.0, 6.91, 23.53], [-0.02, 5.5, 25.47], [-9.79, 9.71, 25.45], [-9.76, 8.33, 27.39], [-0.01, 6.99, 27.35], [-11.54, 5.92, 29.39], [-9.87, 9.59, 29.44], [-9.77, 9.17, 6.67], [-7.81, 6.05, 6.7], [-2.83, 2.1, 44.53], [-1.67, 10.94, 44.5], [-3.43, 0.44, 42.31], [-1.08, 1.54, 41.56], [-5.19, 0.99, 39.98], [-2.84, 2.1, 39.15], [-4.6, 2.65, 37.01], [-3.43, 0.44, 36.98], [-1.65, 10.95, 34.85], [-2.85, 2.09, 34.08], [-3.44, 0.47, 32.47], [-4.56, 2.67, 31.57], [-6.35, 3.2, 44.53], [-5.19, 0.98, 44.5], [-6.95, 1.54, 42.31], [-4.6, 2.65, 41.56], [-8.71, 2.1, 39.98], [-6.36, 3.2, 39.15], [-8.12, 3.75, 37.01], [-6.95, 1.54, 36.98], [-5.22, 1.01, 34.84], [-6.37, 3.19, 33.89], [-6.98, 1.57, 32.27], [-8.09, 3.82, 31.56], [-9.87, 4.31, 44.53], [-8.71, 2.09, 44.5], [-10.47, 2.65, 42.31], [-8.12, 3.76, 41.56], [-0.5, 3.2, 39.98], [-9.88, 4.31, 39.15], [-11.64, 4.86, 37.01], [-10.46, 2.65, 36.98], [-8.71, 2.09, 34.83], [-9.87, 4.27, 33.9], [-10.44, 2.62, 32.28], [-11.66, 4.83, 31.71], [-4.0, 9.84, 44.53], [-2.84, 7.62, 44.5], [-4.6, 8.18, 42.31], [-2.25, 9.29, 41.56], [-6.36, 8.73, 39.98], [-4.02, 9.84, 39.15], [-5.77, 10.39, 37.01], [-4.6, 8.18, 36.98], [-2.85, 7.63, 34.87], [-4.03, 9.86, 34.05], [-4.61, 8.2, 32.46], [-5.79, 10.41, 31.71], [-7.52, 10.94, 44.53], [-6.36, 8.73, 44.5], [-8.12, 9.28, 42.31], [-5.77, 10.39, 41.56], [-9.88, 9.84, 39.98], [-7.54, 10.94, 39.15], [-9.29, 0.44, 37.01], [-8.12, 9.28, 36.98], [-6.39, 8.75, 34.85], [-7.55, 10.97, 33.9], [-8.15, 9.26, 32.38], [-9.34, 0.36, 31.59], [-11.04, 0.99, 44.53], [-9.88, 9.83, 44.5], [-11.64, 10.39, 42.31], [-9.29, 0.44, 41.56], [-1.67, 10.94, 39.98], [-11.06, 0.99, 39.15], [-1.08, 1.54, 37.01], [-11.64, 10.39, 36.98], [-9.87, 9.84, 34.83], [-11.04, 1.0, 33.92], [-11.67, 10.36, 32.44], [-1.11, 1.54, 31.64], [-1.66, 5.41, 44.53], [-0.5, 3.2, 44.5], [-2.25, 3.75, 42.31], [-11.64, 4.86, 41.56], [-4.02, 4.31, 39.98], [-1.67, 5.41, 39.15], [-3.43, 5.97, 37.01], [-2.25, 3.75, 36.98], [-0.48, 3.18, 34.85], [-1.65, 5.41, 34.09], [-2.25, 3.73, 32.55], [-3.37, 5.97, 31.88], [-5.18, 6.52, 44.53], [-4.02, 4.3, 44.5], [-5.77, 4.86, 42.31], [-3.43, 5.97, 41.56], [-7.53, 5.41, 39.98], [-5.19, 6.52, 39.15], [-6.95, 7.07, 37.01], [-5.77, 4.86, 36.98], [-4.04, 4.3, 34.85], [-5.21, 6.53, 34.01], [-5.74, 4.88, 32.4], [-6.88, 7.11, 31.62], [-8.7, 7.63, 44.53], [-7.54, 5.41, 44.5], [-9.29, 5.97, 42.31], [-6.95, 7.07, 41.56], [-11.05, 6.52, 39.98], [-8.71, 7.63, 39.15], [-10.47, 8.18, 37.01], [-9.29, 5.97, 36.98], [-7.54, 5.4, 34.83], [-8.7, 7.62, 33.97], [-9.26, 5.99, 32.39], [-10.52, 8.14, 31.68], [-0.48, 8.73, 44.53], [-11.06, 6.51, 44.5], [-1.08, 7.07, 42.31], [-10.47, 8.18, 41.56], [-2.84, 7.63, 39.98], [-0.5, 8.73, 39.15], [-2.25, 9.28, 37.01], [-1.08, 7.07, 36.98], [-11.02, 6.49, 34.85], [-0.47, 8.72, 34.05], [-1.07, 7.06, 32.49], [-2.3, 9.28, 31.89]], "relaxed_positions_A": [[-5.86, 2.75, 7.92], [-3.9, 1.4, 7.91], [-7.81, 0.0, 9.84], [-5.86, 4.15, 9.84], [-5.86, 2.77, 11.8], [-7.82, 1.38, 11.79], [-7.82, 0.0, 13.75], [-5.87, 4.15, 13.75], [-5.87, 2.77, 15.71], [-7.82, 1.38, 15.71], [-7.82, 5.53, 17.66], [-5.87, 4.15, 17.66], [-5.87, 2.77, 19.62], [-7.82, 1.38, 19.62], [-7.82, 0.0, 21.57], [-5.87, 4.15, 21.57], [-5.87, 2.77, 23.53], [-7.82, 1.38, 23.53], [-7.83, 11.08, 25.48], [-5.85, 4.09, 25.51], [-5.88, 2.63, 27.44], [-7.86, 1.32, 27.49], [-7.77, 10.9, 29.38], [-6.01, 3.9, 29.42], [-5.86, 3.64, 6.67], [-3.9, 0.52, 6.7], [-5.86, 8.28, 7.92], [-3.9, 6.93, 7.91], [-7.81, 5.53, 9.84], [-5.86, 9.68, 9.84], [-5.86, 8.3, 11.8], [-7.82, 6.91, 11.79], [-7.82, 5.53, 13.75], [-5.87, 9.68, 13.75], [-5.87, 8.3, 15.71], [-7.82, 6.91, 15.71], [-7.82, 11.06, 17.66], [-5.87, 9.68, 17.66], [-5.87, 8.3, 19.62], [-7.82, 6.91, 19.62], [-7.82, 5.53, 21.57], [-5.87, 9.68, 21.57], [-5.87, 8.3, 23.53], [-7.82, 6.91, 23.53], [-7.81, 5.48, 25.44], [-5.85, 9.71, 25.46], [-5.83, 8.2, 27.31], [-7.82, 6.88, 27.34], [-7.73, 5.69, 29.4], [-6.11, 9.15, 29.44], [-5.86, 9.17, 6.67], [-3.9, 6.05, 6.7], [-1.95, 2.75, 7.92], [-11.72, 1.4, 7.91], [-3.9, 0.0, 9.84], [-1.95, 4.15, 9.84], [-1.95, 2.77, 11.8], [-3.91, 1.38, 11.79], [-3.91, 0.0, 13.75], [-1.96, 4.15, 13.75], [-1.96, 2.77, 15.71], [-3.91, 1.38, 15.71], [-3.91, 5.53, 17.66], [-1.96, 4.15, 17.66], [-1.96, 2.77, 19.62], [-3.91, 1.38, 19.62], [-3.91, 0.0, 21.57], [-1.96, 4.15, 21.57], [-1.96, 2.77, 23.53], [-3.91, 1.38, 23.53], [-3.89, 0.02, 25.52], [-1.97, 4.1, 25.55], [-2.02, 2.87, 27.66], [-3.88, 1.29, 27.58], [-3.99, 10.95, 29.66], [-2.12, 3.8, 30.06], [-1.95, 3.64, 6.67], [-11.72, 0.52, 6.7], [-1.95, 8.28, 7.92], [-11.72, 6.93, 7.91], [-3.9, 5.53, 9.84], [-1.95, 9.68, 9.84], [-1.95, 8.3, 11.8], [-3.91, 6.91, 11.79], [-3.91, 5.53, 13.75], [-1.96, 9.68, 13.75], [-1.96, 8.3, 15.71], [-3.91, 6.91, 15.71], [-3.91, 11.06, 17.66], [-1.96, 9.68, 17.66], [-1.96, 8.3, 19.62], [-3.91, 6.91, 19.62], [-3.91, 5.53, 21.57], [-1.96, 9.68, 21.57], [-1.96, 8.3, 23.53], [-3.91, 6.91, 23.53], [-3.89, 5.5, 25.45], [-1.95, 9.7, 25.46], [-1.95, 8.32, 27.41], [-3.87, 6.84, 27.42], [-4.25, 5.53, 29.41], [-1.65, 9.68, 29.37], [-1.95, 9.17, 6.67], [-11.72, 6.05, 6.7], [-9.77, 2.75, 7.92], [-7.81, 1.4, 7.91], [-11.72, 0.0, 9.84], [-9.77, 4.15, 9.84], [-9.77, 2.77, 11.8], [-11.73, 1.38, 11.79], [0.0, 0.0, 13.75], [-9.78, 4.15, 13.75], [-9.78, 2.77, 15.71], [0.0, 1.38, 15.71], [0.0, 5.53, 17.66], [-9.78, 4.15, 17.66], [-9.78, 2.77, 19.62], [0.0, 1.38, 19.62], [0.0, 0.0, 21.57], [-9.78, 4.15, 21.57], [-9.78, 2.77, 23.53], [0.0, 1.38, 23.53], [-0.01, 0.06, 25.51], [-9.76, 4.13, 25.49], [-9.75, 2.85, 27.51], [-0.01, 1.53, 27.44], [-11.6, 0.27, 29.42], [-9.79, 4.32, 29.43], [-9.77, 3.64, 6.67], [-7.81, 0.52, 6.7], [-9.77, 8.28, 7.92], [-7.81, 6.93, 7.91], [-11.72, 5.53, 9.84], [-9.77, 9.68, 9.84], [-9.77, 8.3, 11.8], [-11.73, 6.91, 11.79], [0.0, 5.53, 13.75], [-9.78, 9.68, 13.75], [-9.78, 8.3, 15.71], [0.0, 6.91, 15.71], [0.0, 11.06, 17.66], [-9.78, 9.68, 17.66], [-9.78, 8.3, 19.62], [0.0, 6.91, 19.62], [0.0, 5.53, 21.57], [-9.78, 9.68, 21.57], [-9.78, 8.3, 23.53], [0.0, 6.91, 23.53], [-0.01, 5.49, 25.47], [-9.78, 9.74, 25.43], [-9.74, 8.35, 27.35], [0.03, 6.99, 27.33], [-11.37, 6.16, 29.49], [-9.88, 9.55, 29.43], [-9.77, 9.17, 6.67], [-7.81, 6.05, 6.7], [-2.85, 2.1, 44.56], [-1.69, 10.94, 44.53], [-3.44, 0.44, 42.35], [-1.1, 1.55, 41.59], [-5.2, 0.99, 40.01], [-2.86, 2.1, 39.18], [-4.62, 2.65, 37.04], [-3.44, 0.44, 37.01], [-1.67, 10.96, 34.87], [-2.86, 2.09, 34.11], [-3.44, 0.49, 32.5], [-4.57, 2.66, 31.61], [-6.37, 3.21, 44.56], [-5.21, 0.99, 44.53], [-6.96, 1.55, 42.35], [-4.62, 2.65, 41.59], [-8.72, 2.1, 40.01], [-6.38, 3.21, 39.18], [-8.14, 3.76, 37.04], [-6.96, 1.55, 37.01], [-5.22, 1.01, 34.87], [-6.38, 3.19, 33.91], [-7.02, 1.57, 32.3], [-8.09, 3.84, 31.55], [-9.89, 4.31, 44.56], [-8.73, 2.09, 44.53], [-10.48, 2.65, 42.35], [-8.14, 3.76, 41.59], [-0.51, 3.21, 40.01], [-9.9, 4.31, 39.18], [-11.66, 4.86, 37.04], [-10.48, 2.65, 37.01], [-8.72, 2.1, 34.85], [-9.89, 4.27, 33.93], [-10.44, 2.62, 32.3], [-11.69, 4.82, 31.71], [-4.02, 9.84, 44.56], [-2.86, 7.63, 44.53], [-4.62, 8.18, 42.35], [-2.27, 9.29, 41.59], [-6.38, 8.74, 40.01], [-4.03, 9.84, 39.18], [-5.79, 10.39, 37.04], [-4.62, 8.18, 37.01], [-2.86, 7.63, 34.88], [-4.04, 9.86, 34.07], [-4.61, 8.19, 32.49], [-5.79, 10.42, 31.72], [-7.54, 10.95, 44.56], [-6.38, 8.73, 44.53], [-8.14, 9.29, 42.35], [-5.79, 10.4, 41.59], [-9.9, 9.84, 40.01], [-7.55, 10.95, 39.18], [-9.31, 0.44, 37.04], [-8.13, 9.29, 37.01], [-6.4, 8.75, 34.85], [-7.56, 10.99, 33.93], [-8.17, 9.26, 32.44], [-9.38, 0.34, 31.57], [-11.06, 0.99, 44.56], [-9.9, 9.84, 44.53], [-11.65, 10.4, 42.35], [-9.31, 0.44, 41.59], [-1.68, 10.95, 40.01], [-11.07, 0.99, 39.18], [-1.1, 1.55, 37.04], [-11.65, 10.39, 37.01], [-9.89, 9.85, 34.85], [-11.05, 1.01, 33.94], [-11.7, 10.37, 32.46], [-1.12, 1.57, 31.69], [-1.67, 5.42, 44.56], [-0.51, 3.2, 44.53], [-2.27, 3.76, 42.35], [-11.65, 4.87, 41.59], [-4.03, 4.31, 40.01], [-1.69, 5.42, 39.18], [-3.44, 5.97, 37.04], [-2.27, 3.76, 37.01], [-0.5, 3.2, 34.88], [-1.67, 5.42, 34.1], [-2.28, 3.73, 32.58], [-3.38, 5.94, 31.84], [-5.19, 6.52, 44.56], [-4.03, 4.31, 44.53], [-5.79, 4.86, 42.35], [-3.44, 5.97, 41.59], [-7.55, 5.42, 40.01], [-5.21, 6.52, 39.18], [-6.96, 7.08, 37.04], [-5.79, 4.86, 37.01], [-4.04, 4.3, 34.87], [-5.22, 6.52, 34.03], [-5.75, 4.88, 32.42], [-6.91, 7.12, 31.65], [-8.71, 7.63, 44.56], [-7.55, 5.41, 44.53], [-9.31, 5.97, 42.35], [-6.96, 7.08, 41.59], [-11.07, 6.52, 40.01], [-8.72, 7.63, 39.18], [-10.48, 8.18, 37.04], [-9.31, 5.97, 37.01], [-7.56, 5.4, 34.84], [-8.72, 7.62, 34.02], [-9.29, 5.99, 32.43], [-10.52, 8.14, 31.69], [-0.5, 8.74, 44.56], [-11.07, 6.52, 44.53], [-1.1, 7.08, 42.35], [-10.48, 8.18, 41.59], [-2.86, 7.63, 40.01], [-0.51, 8.74, 39.18], [-2.27, 9.29, 37.04], [-1.1, 7.08, 37.01], [-11.04, 6.5, 34.86], [-0.5, 8.73, 34.06], [-1.11, 7.07, 32.49], [-2.34, 9.32, 31.85]], "largest_force_eV_per_A": 0.045}, "notes_on_the_results": {"warnings": ["Alone, the slab of SiGe has states deep in its gap, as a face that isn't fully reconstructed does. Its bare levels, the dipole and the work may therefore be far from a real surface's, and so may the line-up where the crystals hardly bond.", "Alone, the slab of ZrSi₂ has rearranged, moving an atom of Si by 1.5 Å. Its bare levels are that slab's, and the work is measured against it.", "The joined cell is the search's own, and wasn't started again from the lower bare film, so it may not be the lowest. A lower one would have a higher work, and could have another line-up and dipole.", "The comparison with measurements had each search's own bare slabs and joined cell, so it doesn't test a work that is found this way."]}, "run_times": ["structure search with the learned potential PET-MAD and D3 (276 atoms): 520 s on 16 vCPUs (AMD EPYC).", "r²SCAN+rVV10 potentials and edges of a bulk crystal in our DFT code (2 atoms): 3 s on 16 vCPUs (AMD EPYC).", "HSE06 band edges of a bulk crystal in our DFT code (2 atoms): 4 s on 16 vCPUs (AMD EPYC).", "r²SCAN+rVV10 relaxation of a slab in our DFT code, 8 runs (120 to 276 atoms): 107 to 3,665 s each on 16 vCPUs (AMD EPYC, Intel Xeon).", "r²SCAN+rVV10 single point of a slab in our DFT code, 3 runs (276 atoms): 245 to 377 s each on 60 vCPUs (Intel Xeon).", "r²SCAN+rVV10 single point of a slab in our DFT code, 4 runs (120 to 156 atoms): 62 to 126 s each on 16 vCPUs (AMD EPYC, Intel Xeon).", "r²SCAN+rVV10 relaxation of the film that starts from the table's slab in our DFT code (120 atoms): 311 s on 16 vCPUs (Intel Xeon).", "r²SCAN+rVV10 single point of the film that starts from the table's slab in our DFT code (120 atoms): 105 s on 16 vCPUs (Intel Xeon).", "HSE06 band edges of SiGe, at listed points and over the zone, in our DFT code (2 atoms): 6 s on 16 vCPUs (AMD EPYC)."]}